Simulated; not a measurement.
{"material": "P6/mmm YSi₂(10-10) on P2₁/c As₂Se₃(010)", "family": "metals on semiconductors and insulators", "design": {"substrate": "As2Se3", "film": "YSi2 P6/mmm", "fit": 1}, "method": "One abrupt interface between two stoichiometric slabs in vacuum, at 0 K, with the film strained to the substrate. Indices are on the axes of each space group's standard setting. Each crystal was relaxed beforehand in r²SCAN+rVV10 in VASP. The learned potential PET-MAD ranked its faces and endings, and with D3 chose the arrangement, and but for magnetic metals and some other magnets set the film's thinning and inner displacements and each slab's far face, which DFT holds as they are. r²SCAN+rVV10 in our DFT code (PAW, 480 eV, dipole correction) relaxed up to 6 Å on each side of the interface, and the same atoms of each slab alone, for up to three pairs of endings. The values are those of the pair with the highest work of separation less the cost of its two cuts, which is the potential's less what the bare slabs gain in DFT. Band edges are those of the unstrained bulk crystals in HSE06, plus any spin–orbit shift from r²SCAN in VASP, lined up by the atoms' potentials in each slab's middle, and followed to the interface along any field there.", "check_against_measurements": {"summary": "The barriers were compared with published measurements on 249 pairs, whatever face was measured and with a pair's two barriers related by its measured gap, and were 0.45 eV off for electrons and 0.53 for holes (root mean square), with the largest misses on wide gaps. Their differences between two substrates under one metal beat predicting none, though for electrons only narrowly without the gaps of over 5 eV, but those between two metals on one substrate didn't: they were 0.44 eV off against 0.38, though 70% of those measured at 0.2 eV or more had the right sign. The works were compared with those of 62 pairs, mostly from liquid drops on ceramics or glass and then raised by 28% (the median by which the solid metals' calculated surface energies exceed their liquids' measured surface tensions), and were 0.76 J/m² too high on average, most of all on nitrides, SiC and diamond, and their differences were worse than predicting none (1.04 against 0.54 J/m²). The dipole is unchecked. Where two metals' barriers were calculated to differ by 0.65 eV or more, the measured difference was typically a third of that, so a ranking of metals is the calculation's, and may not hold in real contacts. The 25 electron barriers that were calculated at 0.6 eV or less, with 1.5 eV or more for holes, were 0.5 eV too low on average. About a fifth of the library was added after this comparison: most of its magnets, ordered alloys and semimetals, every crystal of over 24 atoms, and those with Pr, Nd or a noble gas. Eleven electron barriers with those metals, seven of them Cr's, were then 0.77 eV off, or 0.43 without Cr on BN, which was 2.2 eV too low. Three more were stopped unfinished.", "properties": {"electron barrier": {"bar": "missed, with an error in a change of substrate of 0.63 eV, against a bar of 0.40 and 1.31 for predicting no change", "least_change_taken_as_resolved": "0.65 eV"}, "hole barrier": {"bar": "missed, with an error in a change of substrate of 0.80 eV, against a bar of 0.40 and 1.71 for predicting no change", "least_change_taken_as_resolved": "0.8 eV"}}, "failed": {"a barrier's change between two metals on one substrate": "an error of 0.44 eV, against a bar of 0.40 and 0.38 for predicting no change", "work of separation": "an error in a change of 1.04 J/m², against a bar of 0.45 and 0.54 for predicting no change"}}, "known_limit": "Against measurements of liquid metals on crystals with a gap, this method's works of separation did worse than predicting no change. They are those of ideal, clean faces, and can be many times the measured ones, above all on diamond, SiC and nitrides.", "warnings": ["Nothing tests how far the two crystals would react in time, or whether this interface could be grown. Other faces, endings or oxygen contents can give very different values."], "substrate": {"formula": "As2Se3", "space_group": "P2_1/c", "lattice_lengths_A": [4.306, 9.982, 12.828], "face": "(010)", "cells_in_the_ending": 1, "outer_planes_before_relaxing": "Se₂, As₂Se at 1.0 Å, As₂Se at 2.2 Å, Se₂ at 3.0 Å", "on_the_relaxed_bare_face": "each element's outermost atom lies at a depth of 0.0 Å for Se and 0.8 Å for As", "hse06_gap_eV": 1.96, "r2scan_rvv10_gap_without_spin_orbit_coupling_eV": 1.47, "spin_orbit_coupling_included": true, "bare_ionisation_energy_eV": 5.66, "bare_electron_affinity_eV": 3.69}, "film": {"formula": "YSi2", "space_group": "P6/mmm", "lattice_lengths_A": [4.067, 4.067, 3.975], "face": "(10-10)", "cells_in_the_ending": 1, "outer_planes_before_relaxing": "Si, Y at 1.2 Å, Si at 2.3 Å", "on_the_relaxed_bare_face": "each element's outermost atom lies at a depth of 0.0 Å for Si and 1.1 Å for Y", "note": "The lattice lengths are the unstrained crystal's, and the bare levels the strained film's.", "bare_work_function_eV": 4.56}, "fit": "10 cells of YSi₂(10-10) on 3 of As₂Se₃(010), with [1-21-9] along [101], in 156.6 Å² and 270 atoms; the film is strained by +0.7% and −3.8% in the plane and +1.2% along its normal", "values": {"electron_barrier_eV": 0.84, "hole_barrier_eV": 1.13, "work_of_separation_J_per_m2": 0.37, "shortest_distance_across_A": 2.62, "interface_dipole_eV": 0.03}, "standard_errors": {}, "definitions": {"electron_barrier_eV": "The substrate's conduction edge less the Fermi level.", "hole_barrier_eV": "The Fermi level less the substrate's valence edge.", "work_of_separation_J_per_m2": "The energy to part the interface into two relaxed slabs, with the film still strained.", "shortest_distance_across_A": "The shortest distance between an atom of the substrate and one of the film.", "interface_dipole_eV": "How far joining raises the film's levels against the substrate's, from where a common vacuum level puts them."}, "search": ["the learned potential PET-MAD, with D3's dispersion, relaxed 32 placings, and has a work of separation of 0.41 J/m² for this one", "As₂Se₃ ends, before relaxing and in one cell of its face, in Se₂, As₂Se at 1.0 Å, As₂Se at 2.2 Å, Se₂ at 3.0 Å", "YSi₂ ends, before relaxing and in one cell of its face, in Si, Y at 1.2 Å, Si at 2.3 Å"], "other_endings": [], "bonding": "shortest distance across 2.62 Å (Si–Se, the film's atom first); contacts within 1.17 times their covalent radii and 0.7 Å of both atoms' shortest: Si–Se 0.6 per nm² at 2.62 Å, Y–Se 1.9 per nm² at 3.37–3.51 Å", "structure": {"cell_A": [[-0.109, 12.122, 0.0], [-12.919, 0.0, 0.0], [0.0, 0.0, 51.2]], "symbols": "Se Se As As Se Se As As Se Se Se Se As As Se Se As As Se Se Se Se As As Se Se As As Se Se Se Se As As Se Se As As Se Se Se Se As As Se Se As As Se Se Se Se As As Se Se As As Se Se Se Se As As Se Se As As Se Se Se Se As As Se Se As As Se Se Se Se As As Se Se As As Se Se Se Se As As Se Se As As Se Se Se Se As As Se Se As As Se Se Se Se As As Se Se As As Se Se Se Se As As Se Se As As Se Se Se Se As As Se Se As As Se Se Se Se As As Se Se As As Se Se Si Y Si Si Y Si Si Y Si Si Y Si Si Y Si Si Y Si Si Y Si Si Y Si Si Y Si Si Y Si Si Y Si Si Y Si Si Y Si Si Y Si Si Y Si Si Y Si Si Y Si Si Y Si Si Y Si Si Y Si Si Y Si Si Y Si Si Y Si Si Y Si Si Y Si Si Y Si Si Y Si Si Y Si Si Y Si Si Y Si Si Y Si Si Y Si Si Y Si Si Y Si Si Y Si Si Y Si Si Y Si Si Y Si Si Y Si Si Y Si", "substrate_atoms": 150, "positions_from_the_learned_potential_A": [[-6.3, 10.37, 6.5], [-6.23, 4.96, 6.66], [-4.76, 12.05, 7.35], [-4.67, 3.3, 7.49], [-8.28, 7.64, 7.55], [-6.08, 1.57, 8.49], [-6.87, 9.35, 8.59], [-6.87, 6.02, 8.7], [-8.44, 11.0, 9.41], [-8.4, 4.33, 9.59], [-4.49, 7.92, 11.49], [-4.44, 1.18, 11.77], [-6.0, 6.2, 12.33], [-6.0, 2.86, 12.55], [-6.81, 10.65, 12.6], [-4.6, 4.59, 13.56], [-8.21, 8.92, 13.61], [-8.1, 0.13, 13.82], [-6.64, 7.25, 14.39], [-6.59, 1.86, 14.67], [-6.44, 10.26, 16.48], [-6.39, 4.88, 16.76], [-4.93, 11.99, 17.33], [-4.82, 3.2, 17.54], [-8.43, 7.53, 17.59], [-6.22, 1.47, 18.55], [-7.02, 9.26, 18.6], [-7.03, 5.93, 18.82], [-8.59, 10.94, 19.38], [-8.54, 4.2, 19.66], [-4.49, 7.92, 21.47], [-4.44, 1.18, 21.75], [-6.0, 6.2, 22.32], [-6.0, 2.86, 22.54], [-6.81, 10.65, 22.58], [-4.6, 4.59, 23.54], [-8.21, 8.92, 23.59], [-8.1, 0.13, 23.81], [-6.64, 7.25, 24.37], [-6.59, 1.86, 24.65], [-6.23, 10.22, 26.64], [-6.1, 5.02, 26.69], [-4.68, 11.96, 27.24], [-4.55, 3.25, 27.22], [-8.15, 7.58, 27.98], [-5.91, 1.55, 28.34], [-6.71, 9.33, 28.88], [-6.61, 5.89, 28.89], [-8.25, 11.1, 29.56], [-8.08, 4.04, 29.48], [-1.99, 10.37, 6.5], [-1.93, 4.96, 6.66], [-0.45, 12.05, 7.35], [-0.37, 3.3, 7.49], [-3.98, 7.64, 7.55], [-1.77, 1.57, 8.49], [-2.56, 9.35, 8.59], [-2.56, 6.02, 8.7], [-4.14, 11.0, 9.41], [-4.09, 4.33, 9.59], [-0.18, 7.92, 11.49], [-0.13, 1.18, 11.77], [-1.69, 6.2, 12.33], [-1.7, 2.86, 12.55], [-2.5, 10.65, 12.6], [-0.29, 4.59, 13.56], [-3.91, 8.92, 13.61], [-3.79, 0.13, 13.82], [-2.34, 7.25, 14.39], [-2.28, 1.86, 14.67], [-2.13, 10.26, 16.48], [-2.08, 4.88, 16.76], [-0.63, 11.99, 17.33], [-0.51, 3.2, 17.54], [-4.12, 7.53, 17.59], [-1.91, 1.47, 18.55], [-2.72, 9.26, 18.6], [-2.72, 5.93, 18.82], [-4.29, 10.94, 19.38], [-4.23, 4.2, 19.66], [-0.18, 7.92, 21.47], [-0.13, 1.18, 21.75], [-1.69, 6.2, 22.32], [-1.7, 2.86, 22.54], [-2.5, 10.65, 22.58], [-0.29, 4.59, 23.54], [-3.91, 8.92, 23.59], [-3.79, 0.13, 23.81], [-2.34, 7.25, 24.37], [-2.28, 1.86, 24.65], [-1.77, 10.25, 26.62], [-1.63, 5.02, 26.77], [-0.33, 12.06, 27.33], [-0.17, 3.25, 27.49], [-3.85, 7.62, 27.83], [-1.66, 1.57, 28.44], [-2.42, 9.37, 28.79], [-2.39, 5.96, 28.88], [-3.97, 11.12, 29.44], [-3.87, 4.1, 29.4], [-10.61, 10.37, 6.5], [-10.54, 4.96, 6.66], [-9.07, 12.05, 7.35], [-8.98, 3.3, 7.49], [-12.59, 7.64, 7.55], [-10.39, 1.57, 8.49], [-11.17, 9.35, 8.59], [-11.17, 6.02, 8.7], [-12.75, 11.0, 9.41], [-12.7, 4.33, 9.59], [-8.8, 7.92, 11.49], [-8.74, 1.18, 11.77], [-10.3, 6.2, 12.33], [-10.31, 2.86, 12.55], [-11.11, 10.65, 12.6], [-8.91, 4.59, 13.56], [-12.52, 8.92, 13.61], [-12.4, 0.13, 13.82], [-10.95, 7.25, 14.39], [-10.89, 1.86, 14.67], [-10.75, 10.26, 16.48], [-10.69, 4.88, 16.76], [-9.24, 11.99, 17.33], [-9.12, 3.2, 17.54], [-12.74, 7.53, 17.59], [-10.53, 1.47, 18.55], [-11.33, 9.26, 18.6], [-11.34, 5.93, 18.82], [-12.9, 10.94, 19.38], [-12.85, 4.2, 19.66], [-8.8, 7.92, 21.47], [-8.74, 1.18, 21.75], [-10.3, 6.2, 22.32], [-10.31, 2.86, 22.54], [-11.11, 10.65, 22.58], [-8.91, 4.59, 23.54], [-12.52, 8.92, 23.59], [-12.4, 0.13, 23.81], [-10.95, 7.25, 24.37], [-10.89, 1.86, 24.65], [-10.47, 10.28, 26.67], [-10.4, 5.03, 26.81], [-8.96, 12.01, 27.38], [-8.89, 3.24, 27.29], [-12.41, 7.63, 27.99], [-10.25, 1.57, 28.48], [-11.02, 9.41, 28.88], [-10.96, 5.95, 28.99], [-12.65, 11.11, 29.51], [-12.56, 4.24, 29.72], [-5.67, 7.85, 44.7], [-3.09, 9.06, 43.61], [-1.78, 6.64, 42.41], [-3.72, 7.24, 41.2], [-1.15, 8.46, 39.99], [-3.72, 7.24, 38.87], [-5.66, 7.85, 37.68], [-3.09, 9.06, 36.54], [-1.78, 6.64, 35.34], [-3.72, 7.25, 34.12], [-1.17, 8.47, 32.96], [-3.74, 7.21, 31.81], [-9.56, 9.06, 44.7], [-6.98, 10.28, 43.61], [-5.66, 7.85, 42.41], [-7.61, 8.46, 41.2], [-5.03, 9.67, 39.99], [-7.61, 8.45, 38.87], [-9.55, 9.06, 37.68], [-6.98, 10.27, 36.54], [-5.67, 7.86, 35.33], [-7.59, 8.5, 34.09], [-5.02, 9.68, 32.91], [-7.6, 8.4, 31.78], [-0.53, 10.27, 44.7], [-10.87, 11.49, 43.61], [-9.55, 9.07, 42.41], [-11.49, 9.67, 41.2], [-8.92, 10.88, 39.99], [-11.49, 9.67, 38.87], [-0.52, 10.28, 37.68], [-10.86, 11.49, 36.53], [-9.53, 9.07, 35.33], [-11.47, 9.68, 34.12], [-8.92, 10.9, 32.75], [-11.49, 9.57, 31.83], [-6.93, 4.21, 44.7], [-4.35, 5.43, 43.61], [-3.03, 3.01, 42.41], [-4.98, 3.61, 41.2], [-2.41, 4.82, 39.99], [-4.98, 3.61, 38.87], [-6.92, 4.21, 37.68], [-4.35, 5.43, 36.55], [-3.01, 2.99, 35.36], [-4.98, 3.62, 34.2], [-2.4, 4.81, 32.98], [-4.98, 3.63, 31.89], [-10.82, 5.43, 44.7], [-8.24, 6.64, 43.61], [-6.92, 4.22, 42.41], [-8.87, 4.82, 41.2], [-6.29, 6.03, 39.99], [-8.87, 4.82, 38.87], [-10.81, 5.43, 37.68], [-8.23, 6.64, 36.54], [-6.93, 4.21, 35.36], [-8.88, 4.81, 34.17], [-6.32, 6.01, 32.98], [-8.9, 4.83, 31.83], [-1.79, 6.64, 44.7], [-12.13, 7.85, 43.61], [-10.81, 5.43, 42.41], [-12.75, 6.03, 41.2], [-10.18, 7.24, 39.99], [-12.75, 6.03, 38.87], [-1.78, 6.64, 37.68], [-12.11, 7.85, 36.55], [-10.81, 5.42, 35.35], [-12.74, 6.03, 34.15], [-10.16, 7.22, 32.96], [-12.77, 6.09, 31.85], [-4.41, 11.49, 44.7], [-1.73, 0.58, 43.61], [-0.52, 10.28, 42.41], [-2.46, 10.88, 41.2], [-12.81, 12.09, 39.99], [-2.46, 10.88, 38.87], [-4.4, 11.49, 37.68], [-1.71, 0.57, 36.55], [-0.49, 10.29, 35.34], [-2.45, 10.9, 34.17], [-12.76, 12.08, 32.8], [-2.45, 10.89, 31.88], [-8.19, 0.58, 44.7], [-5.61, 1.79, 43.61], [-4.4, 11.49, 42.41], [-6.35, 12.09, 41.2], [-3.67, 1.18, 39.99], [-6.35, 12.09, 38.87], [-8.18, 0.58, 37.68], [-5.61, 1.79, 36.56], [-4.41, 11.48, 35.35], [-6.36, 12.08, 34.15], [-3.68, 1.19, 32.99], [-6.21, 0.01, 31.86], [-12.08, 1.79, 44.7], [-9.5, 3.0, 43.61], [-8.18, 0.58, 42.41], [-10.13, 1.18, 41.2], [-7.55, 2.39, 39.99], [-10.13, 1.18, 38.87], [-12.07, 1.79, 37.68], [-9.5, 3.0, 36.55], [-8.2, 0.57, 35.34], [-10.12, 1.18, 34.08], [-7.53, 2.41, 32.95], [-10.09, 1.26, 31.76], [-3.04, 3.0, 44.7], [-0.47, 4.21, 43.61], [-12.07, 1.79, 42.41], [-1.09, 2.39, 41.2], [-11.44, 3.61, 39.99], [-1.09, 2.39, 38.87], [-3.03, 3.0, 37.68], [-0.46, 4.21, 36.53], [-12.05, 1.78, 35.33], [-1.07, 2.37, 34.12], [-11.46, 3.61, 32.85], [-1.16, 2.34, 31.81]], "relaxed_positions_A": [[-6.3, 10.37, 6.5], [-6.23, 4.96, 6.66], [-4.76, 12.05, 7.35], [-4.67, 3.3, 7.49], [-8.28, 7.64, 7.55], [-6.08, 1.57, 8.49], [-6.87, 9.35, 8.59], [-6.87, 6.02, 8.7], [-8.44, 11.0, 9.41], [-8.4, 4.33, 9.59], [-4.49, 7.92, 11.49], [-4.44, 1.18, 11.77], [-6.0, 6.2, 12.33], [-6.0, 2.86, 12.55], [-6.81, 10.65, 12.6], [-4.6, 4.59, 13.56], [-8.21, 8.92, 13.61], [-8.1, 0.13, 13.82], [-6.64, 7.25, 14.39], [-6.59, 1.86, 14.67], [-6.44, 10.26, 16.48], [-6.39, 4.88, 16.76], [-4.93, 11.99, 17.33], [-4.82, 3.2, 17.54], [-8.43, 7.53, 17.59], [-6.22, 1.47, 18.55], [-7.02, 9.26, 18.6], [-7.03, 5.93, 18.82], [-8.59, 10.94, 19.38], [-8.54, 4.2, 19.66], [-4.49, 7.92, 21.47], [-4.44, 1.18, 21.75], [-6.0, 6.2, 22.32], [-6.0, 2.86, 22.54], [-6.81, 10.65, 22.58], [-4.6, 4.59, 23.54], [-8.21, 8.92, 23.59], [-8.1, 0.13, 23.81], [-6.64, 7.25, 24.37], [-6.59, 1.86, 24.65], [-6.23, 10.18, 26.62], [-6.1, 5.0, 26.76], [-4.68, 11.93, 27.24], [-4.55, 3.23, 27.23], [-8.13, 7.53, 27.94], [-5.91, 1.52, 28.34], [-6.73, 9.3, 28.86], [-6.64, 5.84, 28.96], [-8.28, 11.07, 29.52], [-8.14, 3.98, 29.54], [-1.99, 10.37, 6.5], [-1.93, 4.96, 6.66], [-0.45, 12.05, 7.35], [-0.37, 3.3, 7.49], [-3.98, 7.64, 7.55], [-1.77, 1.57, 8.49], [-2.56, 9.35, 8.59], [-2.56, 6.02, 8.7], [-4.14, 11.0, 9.41], [-4.09, 4.33, 9.59], [-0.18, 7.92, 11.49], [-0.13, 1.18, 11.77], [-1.69, 6.2, 12.33], [-1.7, 2.86, 12.55], [-2.5, 10.65, 12.6], [-0.29, 4.59, 13.56], [-3.91, 8.92, 13.61], [-3.79, 0.13, 13.82], [-2.34, 7.25, 14.39], [-2.28, 1.86, 14.67], [-2.13, 10.26, 16.48], [-2.08, 4.88, 16.76], [-0.63, 11.99, 17.33], [-0.51, 3.2, 17.54], [-4.12, 7.53, 17.59], [-1.91, 1.47, 18.55], [-2.72, 9.26, 18.6], [-2.72, 5.93, 18.82], [-4.29, 10.94, 19.38], [-4.23, 4.2, 19.66], [-0.18, 7.92, 21.47], [-0.13, 1.18, 21.75], [-1.69, 6.2, 22.32], [-1.7, 2.86, 22.54], [-2.5, 10.65, 22.58], [-0.29, 4.59, 23.54], [-3.91, 8.92, 23.59], [-3.79, 0.13, 23.81], [-2.34, 7.25, 24.37], [-2.28, 1.86, 24.65], [-1.8, 10.21, 26.6], [-1.61, 4.99, 26.76], [-0.34, 12.03, 27.3], [-0.14, 3.23, 27.47], [-3.82, 7.59, 27.77], [-1.65, 1.55, 28.41], [-2.41, 9.33, 28.77], [-2.37, 5.94, 28.87], [-3.98, 11.09, 29.45], [-3.86, 4.08, 29.42], [-10.61, 10.37, 6.5], [-10.54, 4.96, 6.66], [-9.07, 12.05, 7.35], [-8.98, 3.3, 7.49], [-12.59, 7.64, 7.55], [-10.39, 1.57, 8.49], [-11.17, 9.35, 8.59], [-11.17, 6.02, 8.7], [-12.75, 11.0, 9.41], [-12.7, 4.33, 9.59], [-8.8, 7.92, 11.49], [-8.74, 1.18, 11.77], [-10.3, 6.2, 12.33], [-10.31, 2.86, 12.55], [-11.11, 10.65, 12.6], [-8.91, 4.59, 13.56], [-12.52, 8.92, 13.61], [-12.4, 0.13, 13.82], [-10.95, 7.25, 14.39], [-10.89, 1.86, 14.67], [-10.75, 10.26, 16.48], [-10.69, 4.88, 16.76], [-9.24, 11.99, 17.33], [-9.12, 3.2, 17.54], [-12.74, 7.53, 17.59], [-10.53, 1.47, 18.55], [-11.33, 9.26, 18.6], [-11.34, 5.93, 18.82], [-12.9, 10.94, 19.38], [-12.85, 4.2, 19.66], [-8.8, 7.92, 21.47], [-8.74, 1.18, 21.75], [-10.3, 6.2, 22.32], [-10.31, 2.86, 22.54], [-11.11, 10.65, 22.58], [-8.91, 4.59, 23.54], [-12.52, 8.92, 23.59], [-12.4, 0.13, 23.81], [-10.95, 7.25, 24.37], [-10.89, 1.86, 24.65], [-10.47, 10.22, 26.63], [-10.4, 5.0, 26.83], [-8.97, 11.96, 27.34], [-8.89, 3.21, 27.29], [-12.4, 7.6, 27.94], [-10.26, 1.52, 28.43], [-11.03, 9.39, 28.86], [-10.96, 5.93, 29.0], [-12.64, 11.12, 29.48], [-12.57, 4.24, 29.75], [-5.69, 7.85, 44.67], [-3.11, 9.07, 43.58], [-1.79, 6.65, 42.38], [-3.74, 7.25, 41.18], [-1.16, 8.46, 39.97], [-3.73, 7.25, 38.84], [-5.68, 7.86, 37.65], [-3.1, 9.06, 36.54], [-1.79, 6.65, 35.33], [-3.74, 7.26, 34.14], [-1.17, 8.47, 32.99], [-3.75, 7.22, 31.85], [-9.57, 9.07, 44.67], [-7.0, 10.28, 43.58], [-5.68, 7.86, 42.38], [-7.62, 8.46, 41.18], [-5.05, 9.67, 39.97], [-7.62, 8.46, 38.84], [-9.56, 9.07, 37.65], [-7.0, 10.28, 36.53], [-5.68, 7.86, 35.32], [-7.61, 8.49, 34.1], [-5.03, 9.68, 32.94], [-7.62, 8.4, 31.82], [-0.54, 10.28, 44.67], [-10.88, 11.49, 43.58], [-9.56, 9.07, 42.38], [-11.51, 9.67, 41.18], [-8.93, 10.88, 39.97], [-11.51, 9.67, 38.84], [-0.53, 10.28, 37.65], [-10.87, 11.49, 36.53], [-9.54, 9.08, 35.31], [-11.48, 9.69, 34.13], [-8.92, 10.9, 32.83], [-11.49, 9.6, 31.86], [-6.95, 4.22, 44.67], [-4.37, 5.43, 43.58], [-3.05, 3.01, 42.38], [-4.99, 3.61, 41.18], [-2.42, 4.82, 39.97], [-4.99, 3.61, 38.84], [-6.93, 4.22, 37.65], [-4.36, 5.43, 36.54], [-3.02, 2.99, 35.34], [-4.99, 3.61, 34.21], [-2.44, 4.81, 33.02], [-5.01, 3.61, 31.92], [-10.83, 5.43, 44.67], [-8.25, 6.64, 43.58], [-6.94, 4.22, 42.38], [-8.88, 4.82, 41.18], [-6.31, 6.03, 39.97], [-8.88, 4.82, 38.84], [-10.82, 5.43, 37.65], [-8.25, 6.65, 36.54], [-6.94, 4.21, 35.35], [-8.89, 4.8, 34.18], [-6.32, 6.02, 33.0], [-8.93, 4.86, 31.88], [-1.8, 6.64, 44.67], [-12.14, 7.86, 43.58], [-10.82, 5.43, 42.38], [-12.77, 6.04, 41.18], [-10.19, 7.25, 39.97], [-12.77, 6.03, 38.84], [-1.79, 6.64, 37.65], [-12.13, 7.86, 36.54], [-10.83, 5.42, 35.33], [-12.77, 6.02, 34.15], [-10.2, 7.23, 32.99], [-12.81, 6.1, 31.86], [-4.43, 11.49, 44.67], [-1.74, 0.58, 43.58], [-0.53, 10.28, 42.38], [-2.48, 10.88, 41.18], [-12.82, 12.1, 39.97], [-2.48, 10.88, 38.84], [-4.42, 11.49, 37.65], [-1.72, 0.58, 36.55], [-0.5, 10.29, 35.32], [-2.47, 10.89, 34.18], [-12.79, 12.08, 32.85], [-2.45, 10.91, 31.9], [-8.2, 0.58, 44.67], [-5.63, 1.79, 43.58], [-4.42, 11.5, 42.38], [-6.36, 12.1, 41.18], [-3.68, 1.19, 39.97], [-6.36, 12.09, 38.84], [-8.19, 0.58, 37.65], [-5.63, 1.79, 36.56], [-4.43, 11.49, 35.33], [-6.38, 12.08, 34.15], [-3.69, 1.19, 33.03], [-6.21, 0.03, 31.87], [-12.09, 1.79, 44.67], [-9.51, 3.01, 43.58], [-8.19, 0.58, 42.38], [-10.14, 1.19, 41.18], [-7.57, 2.4, 39.97], [-10.14, 1.18, 38.84], [-12.08, 1.79, 37.65], [-9.52, 3.01, 36.55], [-8.21, 0.58, 35.32], [-10.14, 1.18, 34.11], [-7.56, 2.42, 32.97], [-10.11, 1.24, 31.82], [-3.06, 3.0, 44.67], [-0.48, 4.22, 43.58], [-12.08, 1.8, 42.38], [-1.11, 2.4, 41.18], [-11.45, 3.61, 39.97], [-1.11, 2.4, 38.84], [-3.05, 3.01, 37.65], [-0.47, 4.21, 36.54], [-12.07, 1.78, 35.32], [-1.08, 2.38, 34.14], [-11.48, 3.62, 32.88], [-1.18, 2.37, 31.86]], "largest_force_eV_per_A": 0.015}, "run_times": ["structure search with the learned potential PET-MAD and D3 (270 atoms): 1,510 s on 16 vCPUs (AMD EPYC).", "r²SCAN+rVV10 potentials and edges of a bulk crystal in our DFT code (20 atoms): 7 s on 16 vCPUs (AMD EPYC).", "HSE06 band edges of a bulk crystal in our DFT code (20 atoms): 35 s on 16 vCPUs (AMD EPYC).", "r²SCAN+rVV10 relaxation of a slab in our DFT code, 3 runs (120 to 270 atoms): 150 to 1,313 s each on 16 vCPUs (AMD EPYC, Intel Xeon).", "r²SCAN+rVV10 single point of a slab in our DFT code (270 atoms): 1,046 s on 60 vCPUs (AMD EPYC).", "r²SCAN+rVV10 single point of a slab in our DFT code, 2 runs (120 to 150 atoms): 53 to 690 s each on 16 vCPUs (AMD EPYC)."]}